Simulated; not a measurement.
{"material": "R-3c LaAlO₃(01-12) on Pnma SrCO₃(101)", "family": "junctions of semiconductors and insulators", "design": {"substrate": "SrCO3", "film": "LaAlO3", "fit": 1}, "method": "One abrupt interface between two stoichiometric slabs in vacuum, at 0 K, with the film strained to the substrate. Indices are on the axes of each space group's standard setting. Each crystal was relaxed beforehand in r²SCAN+rVV10 in VASP. The learned potential PET-MAD ranked its faces and endings, and with D3 chose the arrangement, and but for magnetic metals and some other magnets set the film's thinning and inner displacements and each slab's far face, which DFT holds as they are. r²SCAN+rVV10 in our DFT code (PAW, 480 eV, dipole correction) relaxed up to 6 Å on each side of the interface, and the same atoms of each slab alone, for up to three pairs of endings. The values are those of the pair with the highest work of separation less the cost of its two cuts, which is the potential's less what the bare slabs gain in DFT. That pair's bare film is then compared, by its shape, with a table, made once beforehand, of the substrates that this library's calculations relaxed for the same cut of its face. Here the most like of them lies clearly above the lowest in a cell that tiles this one, of those with no more paired anions. So the film is also started from that lowest slab, strained to fit, and relaxed and run in the same way as the search's. It ends 0.17 J/m² lower, so the work of separation, the film's bare levels and the dipole are that film's. The field that carries the film's band edges to the interface in the joined cell is still fitted with the search's own film. Band edges are those of the unstrained bulk crystals in HSE06, plus any spin–orbit shift, lined up by the atoms' potentials in each slab's middle, and followed to the interface along any field there. The spin–orbit shifts of SrCO₃ and LaAlO₃ are from r²SCAN in VASP. For LaAlO₃, VASP's first run ended with a residual of over 0.02 in its density, so the shifts are a second's, which left the kinetic energy's density unmixed.", "check_against_measurements": {"summary": "The valence offsets were compared with published measurements on 103 pairs, whatever face was measured, and the conduction offsets on 40, many of them derived from measured gaps. They were 0.91 and 0.93 eV off (root mean square). Half of the valence offsets were within 0.38 eV, but 19 missed by over 1 eV, and the worst by 3.9 eV. Sorted afterwards, those with a face that is said to be made neutral by a partly filled plane, or with a warning of a field, did no better than predicting no change, and those with a gap of over 6 eV were about 1.2 eV off. The work and the dipole are unchecked. About a fifth of the library was added after this comparison: most of its magnets, ordered alloys and semimetals, every crystal of over 24 atoms, and those with Pr, Nd or a noble gas.", "properties": {"valence offset": {"bar": "missed, with a mean error in a change of 0.92 eV, against a bar of 0.35 and 1.76 for predicting no change", "least_change_taken_as_resolved": "0.95 eV"}, "conduction offset": {"bar": "missed, with a mean error in a change of 0.70 eV, against a bar of 0.35 and 1.42 for predicting no change", "least_change_taken_as_resolved": "0.95 eV"}}}, "warnings": ["Nothing tests how far the two crystals would react in time, or whether this interface could be grown. Other faces, endings or oxygen contents can give very different values."], "caution": "Some of these results are doubtful; see the notes after them.", "substrate": {"formula": "SrCO3", "space_group": "Pnma", "lattice_lengths_A": [5.914, 5.107, 8.407], "face": "(101)", "cells_in_the_ending": 1, "outer_planes_before_relaxing": "O₂, SrC at 0.3 Å, SrO₃ at 1.0 Å, C at 1.2 Å", "on_the_relaxed_bare_face": "each element's outermost atom lies at a depth of 0.0 Å for O, 0.3 Å for C and 0.5 Å for Sr", "hse06_gap_eV": 6.4, "r2scan_rvv10_gap_without_spin_orbit_coupling_eV": 5.05, "spin_orbit_coupling_included": true, "bare_ionisation_energy_eV": 6.77, "bare_electron_affinity_eV": 0.37}, "film": {"formula": "LaAlO3", "space_group": "R-3c", "lattice_lengths_A": [5.35, 5.35, 13.066], "face": "(01-12)", "cells_in_the_ending": 1, "outer_planes_before_relaxing": "LaO, Al₂O₄ at 1.9 Å (the cut goes through a plane of La₂O₂, and leaves it partly filled, with LaO)", "on_the_relaxed_bare_face": "each element's outermost atom lies at a depth of 0.0 Å for O, 0.2 Å for La and 1.8 Å for Al", "note": "The lattice lengths are the unstrained crystal's, and the bare levels the strained film's.", "hse06_gap_eV": 5.29, "r2scan_rvv10_gap_without_spin_orbit_coupling_eV": 4.34, "spin_orbit_coupling_included": true, "bare_ionisation_energy_eV": 4.69, "bare_electron_affinity_eV": -0.6}, "fit": "2 cells of LaAlO₃(01-12) on 1 of SrCO₃(101), with [01-1-1] along [010], in 52.5 Å² and 180 atoms; the film is strained by −3.9% and −4.3% in the plane and +3.7% along its normal", "values": {"valence_offset_eV": 1.41, "conduction_offset_eV": 0.3, "work_of_separation_J_per_m2": 1.07, "shortest_distance_across_A": 2.29, "interface_dipole_eV": -0.67, "alignment": "staggered (type II), with the lower conduction edge in SrCO₃ and the higher valence edge in LaAlO₃"}, "standard_errors": {}, "definitions": {"valence_offset_eV": "The film's valence edge less the substrate's.", "conduction_offset_eV": "The film's conduction edge less the substrate's.", "work_of_separation_J_per_m2": "The energy to part the interface into two relaxed slabs, with the film still strained.", "shortest_distance_across_A": "The shortest distance between an atom of the substrate and one of the film.", "interface_dipole_eV": "How far joining raises the film's levels against the substrate's, from where a common vacuum level puts them."}, "search": ["the learned potential PET-MAD, with D3's dispersion, relaxed 32 placings, and has a work of separation of 1.46 J/m² for this one, against its own bare slabs", "SrCO₃ ends, before relaxing and in one cell of its face, in O₂, SrC at 0.3 Å, SrO₃ at 1.0 Å, C at 1.2 Å", "LaAlO₃ ends, before relaxing and in one cell of its face, in LaO, Al₂O₄ at 1.9 Å (the cut goes through a plane of La₂O₂, and leaves it partly filled, with LaO)"], "other_endings": [], "bonding": "shortest distance across 2.29 Å (O–Sr, the film's atom first); contacts within 1.17 times their covalent radii and 0.7 Å of both atoms' shortest: O–Sr 3.8 per nm² at 2.29–2.52 Å, La–O 7.6 per nm² at 2.56–2.83 Å, La–C 1.9 per nm² at 3.07 Å", "structure": {"cell_A": [[5.107, 0.0, 0.0], [0.0, 10.279, 0.0], [0.0, 0.0, 53.76]], "symbols": "O O Sr C O O O Sr C O O C Sr O O O C Sr O O O O Sr C O O O Sr C O O C Sr O O O C Sr O O O O Sr C O O O Sr C O O C Sr O O O C Sr O O O O Sr C O O O Sr C O O C Sr O O O C Sr O O La O O O Al Al O O La La O O O O Al Al O O La La O O O O Al Al O O La La O O O O Al Al O O La La O O O O Al Al O O La O La O O O Al Al O O La La O O O O Al Al O O La La O O O O Al Al O O La La O O O O Al Al O O La La O O O O Al Al O O La O", "substrate_atoms": 80, "positions_from_the_learned_potential_A": [[4.95, 10.05, 7.02], [2.7, 10.06, 7.01], [1.27, 1.91, 7.49], [3.82, 0.29, 7.33], [0.16, 4.2, 7.84], [2.38, 4.18, 7.86], [3.83, 1.42, 7.99], [1.27, 8.33, 8.15], [1.28, 4.77, 8.11], [3.83, 7.77, 8.85], [1.28, 5.93, 8.72], [3.83, 8.76, 9.65], [3.83, 5.32, 9.63], [1.28, 1.89, 9.93], [4.94, 9.29, 10.04], [2.72, 9.29, 10.03], [1.28, 3.01, 10.56], [3.83, 1.37, 10.59], [0.16, 3.55, 10.9], [2.39, 3.55, 10.91], [4.94, 6.63, 11.79], [2.72, 6.63, 11.79], [1.28, 8.81, 12.12], [3.83, 7.15, 12.17], [0.16, 0.88, 12.66], [2.4, 0.88, 12.66], [3.83, 8.24, 12.86], [1.28, 4.82, 12.93], [1.28, 1.41, 13.03], [3.83, 4.31, 13.71], [1.28, 2.43, 13.82], [3.83, 5.33, 14.51], [3.83, 1.92, 14.61], [1.28, 8.77, 14.67], [4.95, 5.86, 14.88], [2.71, 5.86, 14.88], [1.28, 9.86, 15.36], [3.83, 8.21, 15.42], [0.16, 0.12, 15.74], [2.4, 0.12, 15.74], [4.95, 3.22, 16.63], [2.71, 3.22, 16.63], [1.28, 5.4, 16.96], [3.83, 3.75, 17.01], [0.16, 7.75, 17.5], [2.4, 7.75, 17.5], [3.83, 4.84, 17.7], [1.28, 1.41, 17.77], [1.28, 8.28, 17.87], [3.83, 0.91, 18.55], [1.28, 9.3, 18.66], [3.83, 1.93, 19.34], [3.83, 8.79, 19.44], [1.28, 5.37, 19.51], [4.95, 2.46, 19.72], [2.71, 2.46, 19.72], [1.28, 6.44, 20.22], [3.83, 4.81, 20.25], [0.16, 6.97, 20.61], [2.39, 6.96, 20.61], [4.95, 10.06, 21.53], [2.71, 10.06, 21.52], [1.28, 2.04, 21.71], [3.83, 0.34, 21.81], [0.16, 4.37, 22.42], [2.39, 4.36, 22.43], [3.83, 1.51, 22.36], [1.28, 8.23, 22.64], [1.28, 4.87, 22.82], [3.83, 7.7, 23.35], [1.28, 5.86, 23.65], [3.83, 8.55, 24.31], [3.83, 5.4, 24.39], [1.28, 1.73, 24.32], [4.93, 8.99, 24.81], [2.72, 8.99, 24.8], [1.28, 2.82, 25.0], [3.83, 1.16, 24.79], [0.16, 3.36, 25.34], [2.4, 3.35, 25.35], [3.8, 3.7, 46.46], [3.79, 5.84, 46.75], [4.98, 2.4, 44.82], [2.45, 2.25, 44.85], [3.79, 6.14, 44.91], [1.24, 3.52, 44.53], [2.6, 4.71, 44.66], [0.03, 4.85, 44.69], [1.24, 6.09, 42.84], [3.8, 3.55, 42.74], [1.24, 3.47, 42.72], [3.8, 1.05, 42.79], [2.4, 4.95, 40.87], [4.96, 4.71, 40.86], [1.25, 3.54, 40.81], [3.8, 6.11, 40.81], [0.1, 2.13, 40.76], [2.65, 2.38, 40.77], [3.81, 3.53, 38.85], [1.25, 6.12, 38.86], [3.81, 6.05, 38.85], [1.26, 3.6, 38.85], [4.97, 2.38, 36.95], [2.41, 2.14, 36.94], [3.81, 6.11, 36.89], [1.26, 3.54, 36.89], [2.66, 4.7, 36.84], [0.11, 4.95, 36.85], [1.27, 6.1, 34.93], [3.82, 3.55, 34.94], [1.26, 3.48, 34.93], [3.82, 1.03, 34.93], [2.42, 4.95, 33.03], [4.98, 4.71, 33.02], [1.27, 3.54, 33.0], [3.83, 6.12, 32.97], [0.14, 2.12, 32.95], [2.69, 2.39, 32.98], [3.83, 3.57, 31.06], [1.27, 6.12, 30.93], [3.82, 6.12, 31.04], [1.28, 3.58, 31.1], [5.06, 2.34, 29.14], [2.51, 2.27, 29.1], [3.83, 6.13, 28.79], [1.27, 3.55, 29.29], [2.59, 4.76, 29.08], [0.03, 4.83, 29.07], [3.83, 3.54, 27.41], [3.84, 0.95, 27.1], [3.8, 8.84, 46.46], [3.79, 0.7, 46.75], [4.98, 7.53, 44.82], [2.45, 7.39, 44.85], [3.79, 1.0, 44.91], [1.24, 8.66, 44.53], [2.6, 9.85, 44.66], [0.03, 9.99, 44.69], [1.24, 0.95, 42.84], [3.8, 8.69, 42.74], [1.24, 8.6, 42.72], [3.8, 6.19, 42.79], [2.4, 10.09, 40.87], [4.96, 9.84, 40.86], [1.25, 8.68, 40.81], [3.8, 0.97, 40.81], [0.1, 7.27, 40.76], [2.65, 7.52, 40.77], [3.81, 8.67, 38.85], [1.25, 0.98, 38.86], [3.81, 0.92, 38.85], [1.26, 8.74, 38.85], [4.97, 7.52, 36.95], [2.41, 7.28, 36.94], [3.81, 0.97, 36.89], [1.26, 8.68, 36.89], [2.66, 9.84, 36.84], [0.11, 10.09, 36.85], [1.27, 0.96, 34.93], [3.82, 8.69, 34.94], [1.26, 8.62, 34.93], [3.82, 6.17, 34.93], [2.42, 10.09, 33.03], [4.98, 9.84, 33.02], [1.27, 8.67, 33.0], [3.82, 0.98, 32.96], [0.14, 7.26, 32.97], [2.69, 7.54, 32.99], [3.83, 8.67, 31.03], [1.27, 0.98, 30.95], [3.81, 0.94, 31.02], [1.28, 8.68, 31.07], [5.05, 7.49, 29.02], [2.52, 7.41, 29.0], [3.83, 0.97, 28.95], [1.28, 8.68, 29.25], [2.6, 9.87, 29.07], [0.03, 9.95, 29.08], [3.83, 8.74, 27.29], [3.83, 6.04, 26.93]], "relaxed_positions_A": [[4.95, 10.05, 7.02], [2.7, 10.06, 7.01], [1.27, 1.91, 7.49], [3.82, 0.29, 7.33], [0.16, 4.2, 7.84], [2.38, 4.18, 7.86], [3.83, 1.42, 7.99], [1.27, 8.33, 8.15], [1.28, 4.77, 8.11], [3.83, 7.77, 8.85], [1.28, 5.93, 8.72], [3.83, 8.76, 9.65], [3.83, 5.32, 9.63], [1.28, 1.89, 9.93], [4.94, 9.29, 10.04], [2.72, 9.29, 10.03], [1.28, 3.01, 10.56], [3.83, 1.37, 10.59], [0.16, 3.55, 10.9], [2.39, 3.55, 10.91], [4.94, 6.63, 11.79], [2.72, 6.63, 11.79], [1.28, 8.81, 12.12], [3.83, 7.15, 12.17], [0.16, 0.88, 12.66], [2.4, 0.88, 12.66], [3.83, 8.24, 12.86], [1.28, 4.82, 12.93], [1.28, 1.41, 13.03], [3.83, 4.31, 13.71], [1.28, 2.43, 13.82], [3.83, 5.33, 14.51], [3.83, 1.92, 14.61], [1.28, 8.77, 14.67], [4.95, 5.86, 14.88], [2.71, 5.86, 14.88], [1.28, 9.86, 15.36], [3.83, 8.21, 15.42], [0.16, 0.12, 15.74], [2.4, 0.12, 15.74], [4.95, 3.22, 16.63], [2.71, 3.22, 16.63], [1.28, 5.4, 16.96], [3.83, 3.75, 17.01], [0.16, 7.75, 17.5], [2.4, 7.75, 17.5], [3.83, 4.84, 17.7], [1.28, 1.41, 17.77], [1.28, 8.28, 17.87], [3.83, 0.91, 18.55], [1.28, 9.3, 18.66], [3.83, 1.93, 19.34], [3.83, 8.79, 19.44], [1.28, 5.37, 19.51], [4.95, 2.46, 19.72], [2.71, 2.46, 19.72], [1.28, 6.45, 20.21], [3.83, 4.81, 20.3], [0.16, 6.98, 20.58], [2.39, 6.98, 20.59], [4.95, 10.06, 21.5], [2.71, 10.06, 21.5], [1.28, 2.04, 21.75], [3.83, 0.35, 21.79], [0.16, 4.37, 22.41], [2.39, 4.37, 22.41], [3.83, 1.51, 22.34], [1.28, 8.23, 22.67], [1.28, 4.88, 22.8], [3.83, 7.69, 23.32], [1.28, 5.87, 23.64], [3.83, 8.57, 24.26], [3.83, 5.43, 24.47], [1.28, 1.74, 24.29], [4.94, 9.02, 24.74], [2.72, 9.02, 24.74], [1.28, 2.83, 24.98], [3.83, 1.16, 24.82], [0.16, 3.37, 25.32], [2.4, 3.36, 25.32], [3.79, 3.69, 46.48], [3.79, 5.83, 46.77], [4.98, 2.38, 44.84], [2.45, 2.24, 44.86], [3.79, 6.13, 44.93], [1.24, 3.51, 44.55], [2.59, 4.7, 44.67], [0.03, 4.83, 44.71], [1.24, 6.08, 42.86], [3.79, 3.54, 42.76], [1.24, 3.45, 42.74], [3.8, 1.03, 42.81], [2.4, 4.94, 40.88], [4.95, 4.69, 40.88], [1.25, 3.53, 40.83], [3.8, 6.1, 40.83], [0.1, 2.12, 40.78], [2.65, 2.37, 40.78], [3.81, 3.52, 38.87], [1.25, 6.11, 38.87], [3.8, 6.04, 38.87], [1.26, 3.59, 38.87], [4.97, 2.37, 36.96], [2.41, 2.12, 36.96], [3.81, 6.1, 36.91], [1.26, 3.53, 36.91], [2.66, 4.69, 36.86], [0.11, 4.94, 36.86], [1.26, 6.09, 34.95], [3.82, 3.54, 34.95], [1.26, 3.47, 34.95], [3.82, 1.02, 34.95], [2.42, 4.94, 33.04], [4.97, 4.69, 33.04], [1.27, 3.53, 33.02], [3.82, 6.11, 32.99], [0.13, 2.11, 32.94], [2.68, 2.38, 32.97], [3.83, 3.55, 31.08], [1.28, 6.11, 30.96], [3.82, 6.09, 31.03], [1.28, 3.59, 31.1], [5.07, 2.32, 29.14], [2.52, 2.27, 29.11], [3.83, 6.11, 28.81], [1.28, 3.55, 29.29], [2.59, 4.75, 29.06], [0.02, 4.81, 29.04], [3.83, 3.52, 27.44], [3.84, 0.96, 27.1], [3.79, 8.83, 46.48], [3.79, 0.69, 46.77], [4.98, 7.52, 44.84], [2.45, 7.38, 44.86], [3.79, 0.99, 44.93], [1.24, 8.65, 44.55], [2.59, 9.84, 44.67], [0.03, 9.97, 44.71], [1.24, 0.94, 42.86], [3.79, 8.68, 42.76], [1.24, 8.59, 42.74], [3.8, 6.17, 42.81], [2.4, 10.08, 40.88], [4.95, 9.83, 40.88], [1.25, 8.67, 40.83], [3.8, 0.96, 40.83], [0.1, 7.26, 40.78], [2.65, 7.51, 40.78], [3.81, 8.66, 38.87], [1.25, 0.97, 38.87], [3.8, 0.9, 38.87], [1.26, 8.73, 38.87], [4.97, 7.51, 36.96], [2.41, 7.26, 36.96], [3.81, 0.96, 36.91], [1.26, 8.67, 36.91], [2.66, 9.83, 36.86], [0.11, 10.08, 36.86], [1.26, 0.95, 34.95], [3.82, 8.68, 34.95], [1.26, 8.61, 34.95], [3.82, 6.16, 34.95], [2.42, 10.08, 33.04], [4.97, 9.83, 33.04], [1.27, 8.66, 33.02], [3.82, 0.96, 32.98], [0.14, 7.25, 32.95], [2.69, 7.52, 32.97], [3.83, 8.65, 31.05], [1.27, 0.97, 30.97], [3.81, 0.91, 31.01], [1.28, 8.68, 31.07], [5.06, 7.47, 29.03], [2.53, 7.41, 29.0], [3.83, 0.95, 28.96], [1.28, 8.67, 29.26], [2.59, 9.86, 29.05], [0.03, 9.93, 29.04], [3.83, 8.71, 27.33], [3.83, 6.08, 26.91]], "largest_force_eV_per_A": 0.069}, "notes_on_the_results": {"warnings": ["In the slab of LaAlO₃, the elements' potentials have shifted from the bulk's by amounts that differ by 0.32 eV, and their mean places its edges.", "LaAlO₃'s bare levels, and so the dipole, are those of its partly filled plane, and may be far from a real surface's. So may the line-up, where the crystals hardly bond.", "Alone, the slab of LaAlO₃ has rearranged, moving an atom of O by 3.0 Å. Its bare levels are that slab's, and the work is measured against it.", "The joined cell is the search's own, and wasn't started again from the lower bare film, so it may not be the lowest. A lower one would have a higher work, and could have another line-up and dipole.", "The comparison with measurements had each search's own bare slabs and joined cell, so it doesn't test a work that is found this way.", "The comparison with measurements had no search of the whole zone, and took every spin–orbit shift from r²SCAN, so it doesn't test how the edges of LaAlO₃ are found here."]}, "run_times": ["structure search with the learned potential PET-MAD and D3 (180 atoms): 1,084 s on 16 vCPUs (AMD EPYC).", "r²SCAN+rVV10 potentials and edges of a bulk crystal in our DFT code, 2 runs (10 to 20 atoms): 7 to 9 s each on 16 vCPUs (AMD EPYC, Intel Xeon).", "HSE06 band edges of a bulk crystal in our DFT code, 2 runs (10 to 20 atoms): 6 to 9 s each on 16 vCPUs (AMD EPYC).", "r²SCAN+rVV10 relaxation of a slab in our DFT code, 3 runs (80 to 180 atoms): 72 to 724 s each on 16 vCPUs (AMD EPYC).", "r²SCAN+rVV10 single point of a slab in our DFT code, 3 runs (80 to 180 atoms): 36 to 293 s each on 16 vCPUs (AMD EPYC, Intel Xeon).", "r²SCAN+rVV10 relaxation of the film that starts from the table's slab in our DFT code (100 atoms): 153 s on 16 vCPUs (Intel Xeon).", "r²SCAN+rVV10 single point of the film that starts from the table's slab in our DFT code (100 atoms): 50 s on 16 vCPUs (Intel Xeon).", "HSE06 band edges of SrCO₃, at listed points and over the zone, in our DFT code (20 atoms): 14 s on 16 vCPUs (AMD EPYC).", "HSE06 band edges of LaAlO₃, at listed points and over the zone, in our DFT code (10 atoms): 15 s on 16 vCPUs (AMD EPYC)."]}